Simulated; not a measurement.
{"series": "Local modes of Ti_Si–N_i in 4H-SiC, by charge", "what_changes": "the charge", "about": "These values are gathered from the members' own records, and the series may have further members that aren't given here. A pair of members is compared in the methods that have both. The methods disagree on it if two put it in opposite orders, each by more than any stated margin, and it's otherwise too close to tell if one is within that margin. Signs are counted likewise. A percentage is null where the mean size is within the margin. Agreement between methods doesn't show that they're right.", "quantities": [{"quantity": "the harmonic wavenumber of the highest local vibrational mode of the defect's light atoms and their neighbours, in cm⁻¹", "methods_and_checks": ["Plane-wave PAW DFT in VASP, by finite displacements, in cells of 64 to 224 sites. Each method relaxes the defect itself, on one fixed lattice. A mode counts as local only outside the host's phonon bands, so a defect with none may still vibrate faster than one whose mode lies in a gap between them. Another method's value is for the mode that is highest in r²SCAN, though it may not be that method's own highest. It's r²SCAN's value times their ratio, which may be from a smaller cell or fewer k-points. A small v is a vacancy. For modes of heavier atoms, r²SCAN passed a check against 45 measured lines in semiconductors, with none in an oxide. It found no mode for one. Its harmonic values of the rest were 2.0% off on average and 9% at worst, and its changes between defects in one host were 8% off, with the right sign in 269 of the 270 that were over 3%. HSE06 was about 2% off, and PBEsol and RPBE 3 to 4% too low."], "members": [{"member": "-1", "note": "In r²SCAN it lies 49% above the host's phonon bands. The light atom with the largest share is N (63%), which is nearest to C at 1.38 Å and Si at 1.62 Å.", "r²SCAN": 1425.0, "HSE06": 1450.0, "PBEsol": 1406.0, "RPBE": 1397.0}, {"member": "0", "note": "In r²SCAN it lies 48% above the host's phonon bands. The light atom with the largest share is N (55%), which is nearest to C at 1.34 Å and Si at 1.66 Å.", "r²SCAN": 1417.0, "HSE06": 1453.0, "PBEsol": 1394.0, "RPBE": 1385.0}, {"member": "+2", "note": "In r²SCAN it lies 63% above the host's phonon bands. The light atom with the largest share is N (45%), which is nearest to C at 1.26 Å and Si at 1.81 Å.", "r²SCAN": 1556.0, "HSE06": 1629.0, "PBEsol": 1510.0, "RPBE": 1508.0}], "agreement": {"margin": 10.0, "all methods": {"on_each_member's_sign": {"agree": 3, "disagree": 0}, "on_each_pair's_order": {"agree": 2, "disagree": 0, "too_close_to_tell": 1}}, "HSE06 against r²SCAN": {"on_each_member's_sign": {"agree": 3, "disagree": 0}, "on_each_pair's_order": {"agree": 2, "disagree": 0, "too_close_to_tell": 1}, "mean_difference": 44.7, "mean_absolute_difference_as_percent_of_the_mean_size": 3.0, "mean_absolute_difference_in_changes_between_members_as_percent_of_their_mean_size": 34.5}, "PBEsol against r²SCAN": {"on_each_member's_sign": {"agree": 3, "disagree": 0}, "on_each_pair's_order": {"agree": 2, "disagree": 0, "too_close_to_tell": 1}, "mean_difference": -29.3, "mean_absolute_difference_as_percent_of_the_mean_size": 2.0, "mean_absolute_difference_in_changes_between_members_as_percent_of_their_mean_size": 19.4}, "RPBE against r²SCAN": {"on_each_member's_sign": {"agree": 3, "disagree": 0}, "on_each_pair's_order": {"agree": 2, "disagree": 0, "too_close_to_tell": 1}, "mean_difference": -36.0, "mean_absolute_difference_as_percent_of_the_mean_size": 2.5, "mean_absolute_difference_in_changes_between_members_as_percent_of_their_mean_size": 14.4}}}]}